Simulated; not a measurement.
{"formula": "BaNpS3", "space_group": "Pnma", "property": "effective masses", "method": {"name": "r²SCAN+rVV10 without spin–orbit coupling or phonons, as the bare bands' conductivity masses, averaged over each edge's carriers at 300 K", "program": "The DFT code and BoltzTraP2 26.3.1", "known_error": "We have no test on magnets or on f bands, whose masses depend strongly on the functional."}, "notes": ["A carrier's mass is the harmonic mean over directions.", "The distance to the next band is the least at one k-point, among the states within 0.1 eV of the edge.", "A density-of-states mass is that of one band with both spins which would hold as many carriers.", "The moments are held in their order, which a real crystal may have lost at 300 K. Another order, even of nearly the same energy, can halve or double a heavy mass.", "In reality an actinide's 5f bands are much changed by spin–orbit coupling and by correlation, which are left out, so the figures for any edge that is made of them are only a rough guide.", "The remaining notes are on the crystal's structure and ground state.", "A partly filled 5f shell has several states in r²SCAN, and a calculation can end in one that is up to 0.1 eV per atom above the lowest, with another gap and another ranking of the magnetic orders.", "The ground state's moments on neptunium are the spins alone, without the orbital moments that spin–orbit coupling brings. The real moments on neptunium, and their order, may be quite different, or they may vanish.", "r²SCAN puts the filled 5f levels of neptunium too high and the empty ones too low, so the real gap may be much wider than r²SCAN's.", "With spin–orbit coupling a gap in r²SCAN+rVV10 is usually too narrow, so it needn't be nearer the real one than the gap without.", "r²SCAN+rVV10 can choose the wrong magnetic order, or give one to a crystal that really has none."], "caution": "Some of these results are doubtful; see the notes after them.", "values": {"electron_mass_mₑ": 2.1, "electron_masses_by_direction_mₑ": {"along c": 2.0, "along b": 2.1, "along a": 2.3}, "electron_density_of_states_mass_mₑ": 2.3, "effective_density_of_conduction_states_at_300_K_per_cm3": 8.5e+19, "conduction_bottom_at": "Γ", "distance_to_the_next_conduction_band_of_its_spin_eV": 0.0, "distance_to_the_conduction_bottom_of_the_other_spin_eV": 0.96, "hole_mass_mₑ": 2.4, "hole_masses_by_direction_mₑ": {"along a": 1.7, "along b": 2.8, "along c": 3.4}, "hole_density_of_states_mass_mₑ": 2.0, "effective_density_of_valence_states_at_300_K_per_cm3": 7.3e+19, "valence_top_at": "Γ", "distance_to_the_next_valence_band_of_its_spin_eV": 0.0, "distance_to_the_valence_top_of_the_other_spin_eV": 0.83}, "structure": {"cell": {"a": 7.437, "b": 10.329, "c": 7.206}, "sites": [["Ba", "4c", 0.0591, 0.25, 0.4841], ["Np", "4a", 0, 0, 0], ["S", "4c", 0.48, 0.25, 0.5869], ["S", "8d", 0.2038, 0.5458, 0.7024]], "relaxed_in": "r²SCAN+rVV10", "starting_structure": "a guess, made by putting other elements into another crystal's structure, and relaxing or resizing it with learned potentials"}, "ground_state": {"method": "r²SCAN+rVV10", "program": "dft", "energy_above_hull_meV_per_atom": 0, "magnetic_order": "ferromagnetic"}, "notes_on_the_results": {"notes": ["Two bands of one spin meet at the conduction bottom, to within 5 meV.", "The gap of these bands, 0.80 eV, is well under HSE06's, 2.11, so their edges may be other states than the real ones, or have other shapes."]}, "run_times": {"this_property": ["r²SCAN+rVV10 single point with band energies, 7 runs (20 atoms, 80 k-points, spin-polarised): from 4.1 min (bands at 26 k-points) to 7.6 min (bands at 320 k-points) on 16 vCPUs, summing to 40 min.", "BoltzTraP2, band interpolation and Boltzmann transport (20 atoms, 18 bands, 447 irreducible k-points): 12 s on 4 vCPUs (AMD EPYC).", "Together these used 11 vCPU-hours."]}}